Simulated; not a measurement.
{"subject": "Diffusion of P along the Σ11 (113)[1-10] symmetric tilt boundary of Rh (fcc)", "series": ["Solutes and the host's own atoms diffusing along the Σ11 (113)[1-10] symmetric tilt boundary of Rh (fcc), in which the moving element changes", "Diffusion of P along grain boundaries of Rh (fcc), in which the boundary changes", "Diffusion of P along the Σ11 (113)[1-10] symmetric tilt boundary of metals, in which the host changes"], "method": "Plane-wave PAW r²SCAN, at a cutoff of 450 eV, with no spin–orbit coupling, zero-point energy, tunnelling or entropy. The periodic cell has 168 sites and one defect, 8.9 Å from its images. Its size is fixed, as are the atoms at its second boundary, 13.9 Å away. The perfect crystal's cell has 108 sites, and meshes that are about as dense. A learned potential proposed the defect's forms and the hops between them, some of several atoms at once, within about 4.5 Å of the boundary. An optimiser of ours then relaxed on r²SCAN's forces the forms that might be lowest, and the forms and saddles of the lowest routes, aiming at 0.03 eV/Å, on 5 k-points and with a Gaussian smearing of 0.25 eV. Those runs had no spin. It passed by those of the host's hops that the potential, corrected by the case's DFT results, put about 0.3 eV or more under their route's top. Hops in which atoms pass from site to site in a ring round the cell were left out. Each relaxed hop was traced from end to end, in steps that move no atom by more than about 1 Å, so a short one may have no points but its ends and its top. No frequencies were calculated. Each energy is a single point on 24 k-points, with a search for lower electronic states, extrapolated from a smearing of 0.15 eV. There the program solves a few k-points and interpolates to the rest, and the search's trials take a coarser mesh. The other methods are such single points on r²SCAN's deciding structures, on 24 k-points, scaled to their own volume of Rh: PBEsol (360 eV, lengths × 0.9943) and RPBE (360 eV, lengths × 1.0142). Lengths, charges and moments are r²SCAN's. A route is a chain of hops that carries P on without end, at least partly along the named direction, and its migration barrier is its highest point over that defect's lowest form. A guest and its vacancy or extra atom travel together, within about half the cell's width, so routes on which they part are left out. Each activation energy counts from the lowest state in its own cell, so where the boundary binds the mover it can have a higher one than the crystal and still carry more. An activation energy adds the cost of forming that defect from the lowest state of P in the same cell, with the host's atoms taken from or given to the perfect crystal.", "known_errors": "In random cases without a gap, a second search, twice as hard and on another potential, changed the easiest direction's value by 0.03 eV on average (2% of the mean value), and by over 0.1 eV in 4 of 32, and the other direction's by 0.02 eV on average (1% of the mean value), and by over 0.1 eV in 3 of 32. In tests, mostly of metals' grain boundaries, a new search in a cell of about twice the area changed the easiest direction's value by 0.15 eV on average (8% of the mean value), and by over 0.1 eV in 7 of 12, and the other direction's by 0.13 eV on average (6% of the mean value), and by over 0.1 eV in 3 of 11. One ordered boundary or interface at 0 K isn't a real one, which is more disordered and has many routes.", "lab_check": "This sort missed its lab check, of activation energies in metals. Differences between guests in one metal were off by 0.41 eV, or 148% of their measured size. Differences between metals' self-diffusion were off by 0.50 eV, or 54% of their measured size. Most guests' measurements are of the triple product, which includes segregation, and were compared with the route's top over the guest in the perfect crystal. The median of three of our higher-energy boundaries stood for a polycrystal. Each was taken in its easiest direction, though a real polycrystal needs the harder ones too.", "clean_boundary": {"method": "r²SCAN", "crystal": "fcc", "sigma": 11, "disorientation_deg": 50.48, "energy_J_m2": 0.515, "excess_volume_A": 0.12, "work_of_separation_J_m2": 4.86, "roomiest_hole_radius_A": 2.05, "roomiest_hole_radius_in_the_bulk_A": 1.9, "repeat_in_coincidence_cells": 1, "found_by": "A search of 3,020 trials on interatomic potentials, ranked by the learned PET-MAD, varied the grains' slide, the boundary's number of atoms and its repeat, at the crystal's composition. r²SCAN relaxed the lowest candidates, and this is the lowest of those that ended soundly, or the simplest that ties with it."}, "in_the_perfect_crystal": [{"defect": "P on a site", "searched": {"PET-MAD": {"starts": 5, "forms": 1}, "r²SCAN": {"forms": 1}}, "forms": [{"form": "A", "P": {"neighbours_A": {"Rh": [2.61, 2.62, 2.63, 2.64, 2.65, 2.67, 2.67, 2.68, 2.68, 2.7, 2.71, 2.71]}, "next_atom_beyond_those_A": 3.76, "Voronoi_volume_A3": 13.4, "from_the_nearest_Rh_site_A": 0.06, "Bader_charge_e": -0.1}, "over_the_lowest_form_eV": {"r²SCAN": 0.0}}], "lowest_form_over_the_lowest_state_of_P_here_eV": {"r²SCAN": 0.0, "PBEsol": 0.0, "RPBE": 0.0}}, {"defect": "P in place of Rh, with one Rh vacancy", "searched": {"PET-MAD": {"starts": 20, "forms": 6, "paths": 21}, "r²SCAN": {"forms": 1, "paths": 2, "further_tops_looked_at": 1}}, "forms": [{"form": "A", "P": {"neighbours_A": {"Rh": [2.26, 2.26, 2.27, 2.27]}, "next_atom_beyond_those_A": 3.0, "Voronoi_volume_A3": 16.0, "from_the_nearest_Rh_site_A": 1.34, "Bader_charge_e": 0.22}, "emptiest_Rh_site_before_it_was_emptied": {"neighbours_A": {"Rh": [2.69, 2.69, 2.69, 2.69, 2.69, 2.69, 2.69, 2.69, 2.69, 2.69, 2.69, 2.69]}, "next_atom_beyond_those_A": 3.8, "Voronoi_volume_A3": 13.7}, "nearest_atom_to_that_site_now_A": 1.35, "P_to_that_A": 1.35, "over_the_lowest_form_eV": {"r²SCAN": 0.0}}], "lowest_form_over_the_lowest_state_of_P_here_eV": {"r²SCAN": 1.33, "PBEsol": 1.72, "RPBE": 1.25}, "main_hops": [{"hop": 1, "between_forms": ["A", "A"], "atoms_that_move_A": [["Rh", 2.58], ["Rh", 2.58], ["P", 1.9]], "P_at_the_top": {"neighbours_A": {"Rh": [2.22, 2.33, 2.33, 2.4, 2.4, 2.63, 2.67, 2.67]}, "next_atom_beyond_those_A": 2.9, "Voronoi_volume_A3": 12.1, "Bader_charge_e": 0.1}, "top_over_its_two_ends_eV": {"r²SCAN": [0.74, 0.74]}, "top_over_the_lowest_form_eV": {"r²SCAN": 0.74}}], "lowest_route_in_any_direction": {"hops_in_a_repeat": 2, "repeat_A": 3.8, "highest_hop": 1, "migration_barrier_eV": {"r²SCAN": 0.74, "PBEsol": 0.79, "RPBE": 0.65}}}, {"defect": "P as an interstitial, or on a site beside an interstitial Rh atom", "searched": {"PET-MAD": {"starts": 41, "forms": 2, "paths": 21}, "r²SCAN": {"forms": 2, "paths": 3}}, "forms": [{"form": "A", "P": {"neighbours_A": {"Rh": [2.15, 2.15, 2.15, 2.15, 2.15, 2.15]}, "next_atom_beyond_those_A": 3.33, "Voronoi_volume_A3": 9.9, "from_the_nearest_Rh_site_A": 1.9, "Bader_charge_e": 0.57}, "over_the_lowest_form_eV": {"r²SCAN": 0.0}}, {"form": "B", "P": {"neighbours_A": {"Rh": [2.06, 2.06, 2.06, 2.06]}, "next_atom_beyond_those_A": 3.16, "Voronoi_volume_A3": 11.9, "from_the_nearest_Rh_site_A": 1.64, "Bader_charge_e": 0.93}, "over_the_lowest_form_eV": {"r²SCAN": 2.03}}], "lowest_form_over_the_lowest_state_of_P_here_eV": {"r²SCAN": 1.03, "PBEsol": 1.43, "RPBE": 0.8}, "main_hops": [{"hop": 1, "between_forms": ["A", "B"], "atoms_that_move_A": [["P", 1.64]], "P_at_the_top": {"neighbours_A": {"Rh": [2.03, 2.03, 2.03, 2.19]}, "next_atom_beyond_those_A": 2.81, "Voronoi_volume_A3": 11.4, "Bader_charge_e": 0.9}, "top_over_its_two_ends_eV": {"r²SCAN": [2.13, 0.11]}, "top_over_the_lowest_form_eV": {"r²SCAN": 2.13}}], "lowest_route_in_any_direction": {"hops_in_a_repeat": 2, "repeat_A": 2.69, "highest_hop": 1, "migration_barrier_eV": {"r²SCAN": 2.13, "PBEsol": 2.21, "RPBE": 1.97}}}], "at_the_boundary": [{"defect": "P on a site", "searched": {"PET-MAD": {"starts": 20, "forms": 4}, "r²SCAN": {"forms": 1}}, "forms": [{"form": "A", "P": {"height_A": 1.47, "neighbours_A": {"Rh": [2.35, 2.44, 2.45, 2.48, 2.49, 2.61, 2.68, 2.7, 2.82, 2.98, 2.99]}, "next_atom_beyond_those_A": 3.52, "Voronoi_volume_A3": 13.0, "from_the_nearest_Rh_site_A": 0.24, "Bader_charge_e": -0.01}, "over_the_lowest_form_eV": {"r²SCAN": 0.0}}], "lowest_form_over_the_lowest_state_of_P_here_eV": {"r²SCAN": 0.11, "PBEsol": 0.0, "RPBE": 0.21}}, {"defect": "P in place of Rh, with one Rh vacancy", "searched": {"PET-MAD": {"starts": 103, "forms": 82, "paths": 413}, "r²SCAN": {"forms": 13, "paths": 11, "further_tops_looked_at": 16}}, "forms": [{"form": "A", "P": {"height_A": 0.84, "neighbours_A": {"Rh": [2.28, 2.32, 2.33, 2.35, 2.56, 2.77, 2.78]}, "next_atom_beyond_those_A": 3.3, "Voronoi_volume_A3": 15.4, "from_the_nearest_Rh_site_A": 1.42, "Bader_charge_e": 0.11}, "emptiest_Rh_site_before_it_was_emptied": {"height_A": 1.27, "neighbours_A": {"Rh": [2.53, 2.65, 2.65, 2.65, 2.65, 2.66, 2.69, 2.69, 2.74, 2.74, 2.74]}, "next_atom_beyond_those_A": 3.69, "Voronoi_volume_A3": 14.1}, "nearest_atom_to_that_site_now_A": 1.42, "P_to_that_A": 1.42, "over_the_lowest_form_eV": {"r²SCAN": 0.0}}, {"form": "B", "P": {"height_A": 1.33, "neighbours_A": {"Rh": [2.3, 2.33, 2.33, 2.35, 2.47]}, "next_atom_beyond_those_A": 2.98, "Voronoi_volume_A3": 15.3, "from_the_nearest_Rh_site_A": 0.74, "Bader_charge_e": 0.11}, "emptiest_Rh_site_before_it_was_emptied": {"height_A": 2.33, "neighbours_A": {"Rh": [2.65, 2.65, 2.66, 2.69, 2.69, 2.7, 2.7, 2.7, 2.71, 2.71, 2.72, 2.72]}, "next_atom_beyond_those_A": 3.78, "Voronoi_volume_A3": 13.8}, "nearest_atom_to_that_site_now_A": 1.96, "P_to_that_A": 1.96, "over_the_lowest_form_eV": {"r²SCAN": 0.38}}, {"form": "C", "P": {"height_A": 0.58, "neighbours_A": {"Rh": [2.19, 2.23, 2.36, 2.42, 2.47]}, "next_atom_beyond_those_A": 3.02, "Voronoi_volume_A3": 16.0, "from_the_nearest_Rh_site_A": 1.48, "Bader_charge_e": 0.19}, "emptiest_Rh_site_before_it_was_emptied": {"height_A": 1.27, "neighbours_A": {"Rh": [2.53, 2.65, 2.65, 2.65, 2.65, 2.66, 2.69, 2.69, 2.74, 2.74, 2.74]}, "next_atom_beyond_those_A": 3.69, "Voronoi_volume_A3": 14.1}, "nearest_atom_to_that_site_now_A": 1.54, "P_to_that_A": 1.54, "over_the_lowest_form_eV": {"r²SCAN": 0.6}}, {"form": "D", "P": {"height_A": 2.68, "neighbours_A": {"Rh": [2.28, 2.4, 2.4, 2.43, 2.43, 2.57, 2.62, 2.63, 2.82]}, "next_atom_beyond_those_A": 3.07, "Voronoi_volume_A3": 12.3, "from_the_nearest_Rh_site_A": 0.43, "Bader_charge_e": 0.03}, "emptiest_Rh_site_before_it_was_emptied": {"height_A": 1.27, "neighbours_A": {"Rh": [2.53, 2.65, 2.65, 2.65, 2.65, 2.66, 2.69, 2.69, 2.74, 2.74, 2.74]}, "next_atom_beyond_those_A": 3.69, "Voronoi_volume_A3": 14.1}, "nearest_atom_to_that_site_now_A": 1.46, "P_to_that_A": 2.98, "host_atoms_well_off_their_sites": 1, "over_the_lowest_form_eV": {"r²SCAN": 0.67}}, {"form": "E", "P": {"height_A": 0.0, "neighbours_A": {"Rh": [2.25, 2.31, 2.4, 2.41, 2.44, 2.48]}, "next_atom_beyond_those_A": 2.88, "Voronoi_volume_A3": 13.0, "from_the_nearest_Rh_site_A": 0.62, "Bader_charge_e": 0.12}, "emptiest_Rh_site_before_it_was_emptied": {"height_A": 1.27, "neighbours_A": {"Rh": [2.53, 2.65, 2.65, 2.65, 2.65, 2.66, 2.69, 2.69, 2.74, 2.74, 2.74]}, "next_atom_beyond_those_A": 3.69, "Voronoi_volume_A3": 14.1}, "nearest_atom_to_that_site_now_A": 1.85, "P_to_that_A": 2.9, "host_atoms_well_off_their_sites": 1, "over_the_lowest_form_eV": {"r²SCAN": 0.81}}, {"form": "F", "P": {"height_A": 0.05, "neighbours_A": {"Rh": [2.31, 2.42, 2.44, 2.46, 2.49, 2.58, 2.71, 2.81, 2.86, 2.88]}, "next_atom_beyond_those_A": 3.16, "Voronoi_volume_A3": 13.2, "from_the_nearest_Rh_site_A": 0.4, "Bader_charge_e": -0.02}, "emptiest_Rh_site_before_it_was_emptied": {"height_A": 2.33, "neighbours_A": {"Rh": [2.65, 2.65, 2.66, 2.69, 2.69, 2.7, 2.7, 2.7, 2.71, 2.71, 2.72, 2.72]}, "next_atom_beyond_those_A": 3.78, "Voronoi_volume_A3": 13.8}, "nearest_atom_to_that_site_now_A": 2.07, "P_to_that_A": 2.74, "host_atoms_well_off_their_sites": 1, "over_the_lowest_form_eV": {"r²SCAN": 1.21}}, {"form": "G", "P": {"height_A": 0.05, "neighbours_A": {"Rh": [2.28, 2.35, 2.36, 2.39, 2.5, 2.52]}, "next_atom_beyond_those_A": 2.92, "Voronoi_volume_A3": 13.4, "from_the_nearest_Rh_site_A": 0.54, "Bader_charge_e": 0.08}, "emptiest_Rh_site_before_it_was_emptied": {"height_A": 2.33, "neighbours_A": {"Rh": [2.65, 2.65, 2.66, 2.69, 2.69, 2.7, 2.7, 2.7, 2.71, 2.71, 2.72, 2.72]}, "next_atom_beyond_those_A": 3.78, "Voronoi_volume_A3": 13.8}, "nearest_atom_to_that_site_now_A": 1.91, "P_to_that_A": 2.82, "host_atoms_well_off_their_sites": 1, "over_the_lowest_form_eV": {"r²SCAN": 1.23}}], "lowest_form_over_the_lowest_state_of_P_here_eV": {"r²SCAN": 1.13, "PBEsol": 1.29, "RPBE": 1.19}, "main_hops": [{"hop": 1, "between_forms": ["B", "D"], "atoms_that_move_A": [["P", 2.33], ["Rh", 1.4]], "P_at_the_top": {"height_A": 2.33, "neighbours_A": {"Rh": [2.27, 2.36, 2.42, 2.43, 2.49, 2.53, 2.73, 2.9, 2.97, 2.97, 2.98]}, "next_atom_beyond_those_A": 3.44, "Voronoi_volume_A3": 12.9, "Bader_charge_e": 0.05}, "top_over_its_two_ends_eV": {"r²SCAN": [0.42, 0.13]}, "top_over_the_lowest_form_eV": {"r²SCAN": 0.81}}, {"hop": 2, "between_forms": ["B", "B"], "atoms_that_move_A": [["Rh", 2.47], ["P", 0.82]], "P_at_the_top": {"height_A": 1.06, "neighbours_A": {"Rh": [2.21, 2.31, 2.32, 2.36, 2.36, 2.62, 2.63, 2.83, 2.83]}, "next_atom_beyond_those_A": 3.25, "Voronoi_volume_A3": 12.1, "Bader_charge_e": 0.13}, "top_over_its_two_ends_eV": {"r²SCAN": [0.69, 0.69]}, "top_over_the_lowest_form_eV": {"r²SCAN": 1.07}}, {"hop": 3, "between_forms": ["F", "G"], "atoms_that_move_A": [["Rh", 1.01], ["P", 0.9], ["Rh", 0.81]], "P_at_the_top": {"height_A": 0.05, "neighbours_A": {"Rh": [2.28, 2.35, 2.36, 2.39, 2.5, 2.52]}, "next_atom_beyond_those_A": 2.92, "Voronoi_volume_A3": 13.4, "Bader_charge_e": 0.08}, "top": "Its higher end, as no barrier was found between the two.", "top_over_its_two_ends_eV": {"r²SCAN": [0.02, 0.0]}, "top_over_the_lowest_form_eV": {"r²SCAN": 1.23}}, {"hop": 4, "between_forms": ["C", "F"], "atoms_that_move_A": [["P", 1.82], ["Rh", 1.81]], "P_at_the_top": {"height_A": 0.48, "neighbours_A": {"Rh": [2.22, 2.33, 2.35, 2.38, 2.4, 2.68, 2.73, 2.79, 2.83, 2.87]}, "next_atom_beyond_those_A": 3.25, "Voronoi_volume_A3": 12.3, "Bader_charge_e": 0.08}, "top_over_its_two_ends_eV": {"r²SCAN": [0.65, 0.04]}, "top_over_the_lowest_form_eV": {"r²SCAN": 1.25}}, {"hop": 5, "between_forms": ["E", "G"], "atoms_that_move_A": [["Rh", 1.84], ["Rh", 1.27]], "Rh_at_the_top": {"height_A": 1.43, "neighbours_A": {"P": [2.23], "Rh": [2.48, 2.61, 2.66, 2.76, 2.87, 2.88, 2.95]}, "next_atom_beyond_those_A": 3.26, "Voronoi_volume_A3": 16.9, "Bader_charge_e": -0.02}, "top_over_its_two_ends_eV": {"r²SCAN": [0.49, 0.07]}, "top_over_the_lowest_form_eV": {"r²SCAN": 1.3}}], "lowest_route_along_[1-10]": {"hops_in_a_repeat": 3, "repeat_A": {"[1-10]": 2.69, "[33-2]": 0.0}, "highest_hop": 2, "migration_barrier_eV": {"r²SCAN": 1.07, "PBEsol": 1.18, "RPBE": 0.95}}, "lowest_route_along_[33-2]": {"hops_in_a_repeat": 7, "repeat_A": {"[1-10]": 1.34, "[33-2]": 4.46}, "highest_hop": 5, "migration_barrier_eV": {"r²SCAN": 1.3, "PBEsol": 1.39, "RPBE": 1.16}}}, {"defect": "P as an interstitial, or on a site beside an interstitial Rh atom", "searched": {"PET-MAD": {"starts": 114, "forms": 16, "paths": 176}, "r²SCAN": {"forms": 2, "paths": 6, "further_tops_looked_at": 11}}, "forms": [{"form": "A", "P": {"height_A": 0.0, "neighbours_A": {"Rh": [2.19, 2.19, 2.22, 2.22, 2.23, 2.23]}, "next_atom_beyond_those_A": 2.6, "Voronoi_volume_A3": 10.0, "from_the_nearest_Rh_site_A": 1.98, "Bader_charge_e": 0.29}, "over_the_lowest_form_eV": {"r²SCAN": 0.0}}, {"form": "B", "P": {"height_A": 0.0, "neighbours_A": {"Rh": [2.07, 2.15, 2.16, 2.16]}, "next_atom_beyond_those_A": 2.57, "Voronoi_volume_A3": 11.7, "from_the_nearest_Rh_site_A": 1.05, "Bader_charge_e": 0.45}, "host_atoms_well_off_their_sites": 1, "over_the_lowest_form_eV": {"r²SCAN": 2.05}}], "lowest_form_over_the_lowest_state_of_P_here_eV": {"r²SCAN": 0.0, "PBEsol": 0.05, "RPBE": 0.0}, "main_hops": [{"hop": 1, "between_forms": ["B", "B"], "atoms_that_move_A": [["P", 2.69], ["Rh", 1.12], ["Rh", 0.92]], "P_at_the_top": {"height_A": 0.0, "neighbours_A": {"Rh": [2.07, 2.14, 2.14, 2.31, 2.31, 2.62]}, "next_atom_beyond_those_A": 2.98, "Voronoi_volume_A3": 11.5, "Bader_charge_e": 0.42}, "top_over_its_two_ends_eV": {"r²SCAN": [0.09, 0.09]}, "top_over_the_lowest_form_eV": {"r²SCAN": 2.14}}, {"hop": 2, "between_forms": ["B", "A"], "atoms_that_move_A": [["P", 3.01], ["Rh", 1.23]], "P_at_the_top": {"height_A": 0.64, "neighbours_A": {"Rh": [2.05, 2.07, 2.09, 2.33]}, "next_atom_beyond_those_A": 2.63, "Voronoi_volume_A3": 11.8, "Bader_charge_e": 0.6}, "top_over_its_two_ends_eV": {"r²SCAN": [0.63, 2.68]}, "top_over_the_lowest_form_eV": {"r²SCAN": 2.68}}], "lowest_route_along_[1-10]": {"hops_in_a_repeat": 1, "repeat_A": {"[1-10]": 2.69, "[33-2]": 0.0}, "highest_hop": 1, "migration_barrier_eV": {"r²SCAN": 2.14, "PBEsol": 2.32, "RPBE": 2.01}}, "lowest_route_along_[33-2]": {"hops_in_a_repeat": 2, "repeat_A": {"[1-10]": 1.34, "[33-2]": 4.46}, "highest_hop": 2, "migration_barrier_eV": {"r²SCAN": 2.68, "PBEsol": 2.87, "RPBE": 2.49}}}], "result": {"in the perfect crystal": {"carried_in_r²SCAN_by": "P in place of Rh, with one Rh vacancy", "activation_energy_eV": {"r²SCAN": 2.07, "PBEsol": 2.51, "RPBE": 1.89}}, "along [1-10]": {"carried_in_r²SCAN_by": "P as an interstitial, or on a site beside an interstitial Rh atom", "activation_energy_eV": {"r²SCAN": 2.14, "PBEsol": 2.37, "RPBE": 2.01}}, "along [33-2]": {"carried_in_r²SCAN_by": "P in place of Rh, with one Rh vacancy", "activation_energy_eV": {"r²SCAN": 2.43, "PBEsol": 2.68, "RPBE": 2.34}}, "segregation_energy_eV_negative_if_bound": {"r²SCAN": -0.78, "PBEsol": -0.64, "RPBE": -0.85}, "easiest_top_over_the_lowest_state_in_the_perfect_crystal_eV": {"r²SCAN": 1.36, "PBEsol": 1.73, "RPBE": 1.15}, "easiest_direction_less_the_perfect_crystal_eV": {"r²SCAN": 0.07, "PBEsol": -0.14, "RPBE": 0.11}, "agreement": "The methods disagree on the sign. In PBEsol the activation energy is lower along the boundary. In r²SCAN and RPBE the activation energy is higher along the boundary. They span 0.25 eV, or 179% of the largest.", "with_the_segregation_energy_counted": {"about": "That difference plus the segregation energy is the change in the activation energy of the flux of P, while it's dilute and in equilibrium with the perfect crystal. A strongly bound one soon fills its sites, and then gains less.", "easiest_direction_less_the_perfect_crystal_eV": {"r²SCAN": -0.72, "PBEsol": -0.78, "RPBE": -0.74}, "agreement": "The methods agree on the sign. In r²SCAN, PBEsol and RPBE that flux has a lower activation energy along the boundary. They span 0.06 eV, or 8% of the largest."}, "log10_rates": {"about": "The common logarithm of (kT/h) exp(−E/kT), per second, with that activation energy as E. The prefactor is assumed, and entropies and correlation are left out, so it may be off by a few powers of ten.", "at_100_C": {"easiest direction": {"r²SCAN": -16.0, "PBEsol": -19.1, "RPBE": -14.3, "spread": 4.8}, "perfect crystal": {"r²SCAN": -15.1, "PBEsol": -21.0, "RPBE": -12.6, "spread": 8.4}}, "at_400_C": {"easiest direction": {"r²SCAN": -2.9, "PBEsol": -4.6, "RPBE": -1.9, "spread": 2.7}, "perfect crystal": {"r²SCAN": -2.4, "PBEsol": -5.6, "RPBE": -1.0, "spread": 4.6}}}}, "structures": {"of": "P as an interstitial, or on a site beside an interstitial Rh atom, at the boundary, relaxed in r²SCAN", "cell_A": [[9.4061, 4.4566, 0.0], [0.0, 8.9132, 0.0], [0.0, 0.0, 27.7499]], "boundary_at_z_A": 13.87, "symbols": "Rh Rh Rh Rh Rh Rh Rh Rh Rh Rh Rh Rh Rh Rh Rh Rh Rh Rh Rh Rh Rh Rh Rh Rh Rh Rh Rh Rh Rh Rh Rh Rh Rh Rh Rh Rh Rh Rh Rh Rh Rh Rh Rh Rh Rh Rh Rh Rh Rh Rh Rh Rh Rh Rh Rh Rh Rh Rh Rh Rh Rh Rh Rh Rh Rh Rh Rh Rh Rh Rh Rh Rh Rh Rh Rh Rh Rh Rh Rh Rh Rh Rh Rh Rh Rh Rh Rh Rh Rh Rh Rh Rh Rh Rh Rh Rh Rh Rh Rh Rh Rh Rh Rh Rh Rh Rh Rh Rh Rh Rh Rh Rh Rh Rh Rh Rh Rh Rh Rh Rh Rh Rh Rh Rh Rh Rh Rh Rh Rh Rh Rh Rh Rh Rh Rh Rh Rh Rh Rh Rh Rh Rh Rh Rh Rh Rh Rh Rh Rh Rh Rh Rh Rh Rh Rh Rh Rh Rh Rh Rh Rh Rh Rh Rh Rh Rh Rh Rh P", "lowest_form_A": [[1.34, 3.24, 0.0], [2.69, 1.21, 1.27], [2.69, 1.21, 26.48], [2.69, 7.7, 0.0], [4.03, 5.67, 1.27], [4.03, 5.67, 26.48], [4.03, 12.15, 0.0], [5.38, 10.12, 1.27], [5.38, 10.12, 26.48], [5.38, 7.7, 0.0], [6.72, 5.67, 1.27], [6.72, 5.67, 26.48], [6.72, 12.15, 0.0], [8.06, 10.12, 1.27], [8.06, 10.12, 26.48], [8.06, 7.7, 0.0], [9.41, 5.67, 1.27], [9.41, 5.67, 26.48], [9.41, 12.15, 0.0], [10.75, 10.12, 1.27], [10.75, 10.12, 26.48], [2.69, 3.65, 2.32], [1.34, 1.63, 3.5], [1.34, 4.06, 4.63], [2.68, 2.03, 5.78], [1.34, 0.01, 6.92], [1.34, 2.44, 8.07], [2.69, 0.42, 9.21], [2.69, 2.84, 10.35], [1.34, 0.83, 11.5], [1.34, 3.3, 12.59], [2.8, 1.39, 13.88], [1.34, 3.3, 15.16], [1.34, 0.84, 16.25], [2.69, 2.84, 17.4], [2.69, 0.42, 18.54], [1.34, 2.44, 19.68], [1.34, 0.01, 20.83], [2.68, 2.03, 21.97], [1.34, 4.06, 23.12], [1.34, 1.63, 24.25], [2.69, 3.65, 25.43], [4.03, 8.11, 2.32], [2.69, 6.09, 3.5], [2.68, 8.51, 4.63], [4.03, 6.49, 5.77], [2.68, 4.47, 6.92], [2.69, 6.9, 8.06], [4.03, 4.88, 9.2], [4.05, 7.31, 10.3], [2.69, 5.26, 11.5], [2.78, 7.62, 12.55], [4.06, 5.66, 13.87], [2.78, 7.62, 15.2], [2.69, 5.26, 16.25], [4.05, 7.31, 17.44], [4.03, 4.87, 18.55], [2.69, 6.9, 19.69], [2.68, 4.47, 20.83], [4.03, 6.49, 21.98], [2.68, 8.52, 23.12], [2.69, 6.09, 24.25], [4.03, 8.11, 25.43], [5.37, 12.56, 2.32], [4.03, 10.54, 3.5], [4.03, 12.97, 4.63], [5.37, 10.95, 5.77], [4.03, 8.92, 6.92], [4.03, 11.36, 8.06], [5.38, 9.34, 9.2], [5.37, 11.77, 10.34], [4.06, 9.75, 11.5], [4.05, 12.21, 12.58], [5.39, 10.15, 13.87], [4.05, 12.21, 15.17], [4.06, 9.75, 16.24], [5.37, 11.77, 17.41], [5.38, 9.34, 18.55], [4.03, 11.36, 19.69], [4.03, 8.93, 20.83], [5.37, 10.94, 21.98], [4.03, 12.97, 23.12], [4.03, 10.54, 24.25], [5.37, 12.56, 25.43], [6.72, 8.11, 2.32], [5.38, 6.09, 3.5], [5.37, 8.51, 4.63], [6.72, 6.49, 5.77], [5.37, 4.47, 6.91], [5.38, 6.9, 8.04], [6.71, 4.88, 9.2], [6.72, 7.31, 10.34], [5.37, 5.3, 11.52], [5.39, 7.74, 12.6], [6.7, 5.69, 13.87], [5.39, 7.74, 15.15], [5.37, 5.3, 16.23], [6.72, 7.31, 17.41], [6.71, 4.88, 18.55], [5.38, 6.9, 19.7], [5.37, 4.47, 20.84], [6.72, 6.49, 21.98], [5.37, 8.51, 23.12], [5.38, 6.09, 24.25], [6.72, 8.11, 25.43], [8.06, 12.56, 2.32], [6.72, 10.54, 3.5], [6.72, 12.97, 4.63], [8.06, 10.95, 5.77], [6.72, 8.92, 6.91], [6.71, 11.36, 8.04], [8.06, 9.33, 9.2], [8.04, 11.76, 10.3], [6.72, 9.76, 11.52], [6.7, 12.19, 12.6], [8.03, 10.12, 13.87], [6.7, 12.19, 15.15], [6.72, 9.76, 16.23], [8.04, 11.77, 17.44], [8.06, 9.33, 18.55], [6.71, 11.36, 19.7], [6.72, 8.92, 20.84], [8.06, 10.95, 21.98], [6.72, 12.97, 23.12], [6.72, 10.54, 24.25], [8.06, 12.56, 25.43], [9.4, 8.11, 2.32], [8.06, 6.09, 3.5], [8.06, 8.51, 4.63], [9.4, 6.49, 5.78], [8.06, 4.47, 6.92], [8.06, 6.9, 8.06], [9.4, 4.87, 9.21], [9.4, 7.29, 10.35], [8.03, 5.29, 11.5], [8.04, 7.75, 12.58], [9.29, 5.85, 13.87], [8.04, 7.75, 15.17], [8.03, 5.29, 16.24], [9.4, 7.29, 17.4], [9.4, 4.87, 18.54], [8.06, 6.9, 19.69], [8.06, 4.47, 20.83], [9.4, 6.49, 21.97], [8.06, 8.51, 23.12], [8.06, 6.09, 24.25], [9.4, 8.11, 25.43], [10.75, 12.56, 2.32], [9.4, 10.54, 3.5], [9.41, 12.97, 4.63], [10.75, 10.95, 5.77], [9.41, 8.92, 6.92], [9.4, 11.35, 8.06], [10.75, 9.32, 9.2], [10.75, 11.74, 10.31], [9.4, 9.72, 11.5], [9.3, 12.07, 12.55], [10.75, 10.1, 13.87], [9.3, 12.08, 15.2], [9.4, 9.72, 16.25], [10.75, 11.74, 17.44], [10.75, 9.32, 18.55], [9.4, 11.36, 19.69], [9.41, 8.92, 20.83], [10.75, 10.95, 21.98], [9.4, 12.97, 23.12], [9.4, 10.54, 24.25], [10.75, 12.56, 25.43], [1.34, -0.24, 13.87]], "top_of_the_easiest_route_A": [[1.34, 3.24, 0.0], [2.69, 1.21, 1.27], [2.69, 1.21, 26.48], [2.69, 7.7, 0.0], [4.03, 5.67, 1.27], [4.03, 5.67, 26.48], [4.03, 12.15, 0.0], [5.38, 10.12, 1.27], [5.38, 10.12, 26.48], [5.38, 7.7, 0.0], [6.72, 5.67, 1.27], [6.72, 5.67, 26.48], [6.72, 12.15, 0.0], [8.06, 10.12, 1.27], [8.06, 10.12, 26.48], [8.06, 7.7, 0.0], [9.41, 5.67, 1.27], [9.41, 5.67, 26.48], [9.41, 12.15, 0.0], [10.75, 10.12, 1.27], [10.75, 10.12, 26.48], [2.69, 3.65, 2.32], [1.34, 1.63, 3.5], [1.34, 4.06, 4.63], [2.68, 2.04, 5.77], [1.34, 0.01, 6.91], [1.34, 2.44, 8.04], [2.69, 0.41, 9.18], [2.68, 2.82, 10.3], [1.37, 0.8, 11.51], [1.23, 3.34, 12.47], [3.38, 0.43, 13.88], [1.23, 3.34, 15.28], [1.37, 0.8, 16.24], [2.68, 2.82, 17.45], [2.69, 0.41, 18.57], [1.34, 2.44, 19.7], [1.34, 0.01, 20.84], [2.69, 2.03, 21.98], [1.34, 4.06, 23.12], [1.34, 1.63, 24.26], [2.69, 3.65, 25.43], [4.03, 8.11, 2.32], [2.69, 6.09, 3.5], [2.68, 8.51, 4.63], [4.03, 6.49, 5.77], [2.69, 4.47, 6.91], [2.68, 6.9, 8.05], [4.03, 4.87, 9.19], [4.03, 7.28, 10.32], [2.7, 5.23, 11.46], [2.6, 7.51, 12.51], [4.06, 5.67, 13.87], [2.6, 7.51, 15.24], [2.7, 5.23, 16.29], [4.03, 7.28, 17.43], [4.03, 4.87, 18.56], [2.68, 6.9, 19.7], [2.69, 4.47, 20.84], [4.03, 6.49, 21.98], [2.68, 8.52, 23.12], [2.69, 6.09, 24.26], [4.03, 8.11, 25.43], [5.37, 12.56, 2.32], [4.03, 10.55, 3.49], [4.03, 12.97, 4.63], [5.37, 10.95, 5.76], [4.03, 8.93, 6.9], [4.04, 11.36, 8.05], [5.39, 9.33, 9.17], [5.38, 11.77, 10.33], [4.05, 9.73, 11.4], [4.07, 12.17, 12.56], [5.62, 10.26, 13.87], [4.07, 12.17, 15.19], [4.05, 9.73, 16.35], [5.38, 11.77, 17.42], [5.39, 9.33, 18.58], [4.04, 11.36, 19.7], [4.03, 8.93, 20.85], [5.37, 10.95, 21.98], [4.03, 12.97, 23.12], [4.03, 10.55, 24.26], [5.37, 12.56, 25.44], [6.72, 8.11, 2.32], [5.37, 6.09, 3.49], [5.37, 8.51, 4.62], [6.72, 6.49, 5.76], [5.38, 4.47, 6.91], [5.38, 6.9, 8.05], [6.72, 4.88, 9.2], [6.71, 7.31, 10.34], [5.4, 5.31, 11.51], [5.36, 7.73, 12.59], [6.74, 5.71, 13.87], [5.36, 7.73, 15.16], [5.4, 5.31, 16.24], [6.71, 7.31, 17.41], [6.72, 4.88, 18.55], [5.38, 6.9, 19.7], [5.38, 4.47, 20.84], [6.72, 6.49, 21.99], [5.37, 8.51, 23.13], [5.37, 6.09, 24.26], [6.72, 8.11, 25.44], [8.06, 12.56, 2.32], [6.72, 10.55, 3.49], [6.72, 12.97, 4.62], [8.06, 10.95, 5.76], [6.72, 8.93, 6.9], [6.72, 11.36, 8.04], [8.05, 9.34, 9.19], [8.05, 11.79, 10.32], [6.72, 9.76, 11.51], [6.74, 12.22, 12.58], [8.13, 10.15, 13.87], [6.74, 12.21, 15.17], [6.72, 9.76, 16.24], [8.05, 11.79, 17.42], [8.05, 9.34, 18.56], [6.72, 11.36, 19.7], [6.72, 8.93, 20.85], [8.06, 10.95, 21.99], [6.72, 12.97, 23.12], [6.72, 10.55, 24.26], [8.06, 12.56, 25.44], [9.41, 8.11, 2.31], [8.06, 6.09, 3.49], [8.06, 8.51, 4.62], [9.4, 6.49, 5.77], [8.07, 4.47, 6.92], [8.05, 6.9, 8.04], [9.4, 4.89, 9.2], [9.37, 7.31, 10.29], [8.08, 5.31, 11.54], [8.03, 7.74, 12.59], [9.45, 5.69, 13.87], [8.03, 7.74, 15.16], [8.08, 5.31, 16.21], [9.37, 7.31, 17.45], [9.4, 4.88, 18.55], [8.05, 6.9, 19.71], [8.06, 4.47, 20.83], [9.4, 6.49, 21.98], [8.06, 8.52, 23.13], [8.06, 6.09, 24.26], [9.4, 8.11, 25.44], [10.75, 12.56, 2.32], [9.41, 10.55, 3.49], [9.4, 12.97, 4.62], [10.74, 10.95, 5.77], [9.4, 8.93, 6.9], [9.4, 11.36, 8.04], [10.74, 9.33, 9.19], [10.73, 11.76, 10.31], [9.37, 9.81, 11.49], [9.4, 12.2, 12.6], [10.74, 10.12, 13.87], [9.4, 12.2, 15.15], [9.37, 9.81, 16.26], [10.73, 11.76, 17.44], [10.74, 9.33, 18.56], [9.4, 11.36, 19.7], [9.4, 8.93, 20.84], [10.75, 10.95, 21.98], [9.4, 12.97, 23.12], [9.41, 10.55, 24.26], [10.75, 12.56, 25.43], [2.44, 2.28, 13.88]]}, "run_times": ["search for forms and paths on the learned potential PET-MAD, 30 runs (107 to 169 atoms): 2 to 1,108 s each on 8 vCPUs (AMD EPYC, Intel Xeon).", "search for forms and paths on the learned potential PET-MAD, 2 runs (167 to 169 atoms): 1,815 to 2,262 s each on 16 vCPUs (AMD EPYC, Intel Xeon).", "r²SCAN relaxations of forms, paths and saddles in the DFT code, 49 runs (167 to 169 atoms): 81 to 7,639 s each on 16 vCPUs (AMD EPYC, Intel Xeon).", "r²SCAN single point, with a search for lower electronic states, in the DFT code, 11 runs (107 to 169 atoms): 33 to 83 s each on one H100.", "PBEsol stresses of the perfect crystal, for its lattice, in the DFT code (1 atoms): 6 s on 16 vCPUs (AMD EPYC).", "PBEsol single point, with a search for lower electronic states, in the DFT code, 9 runs (167 to 169 atoms): 29 to 40 s each on one H100.", "RPBE stresses of the perfect crystal, for its lattice, in the DFT code (1 atoms): 5 s on 16 vCPUs (AMD EPYC).", "RPBE single point, with a search for lower electronic states, in the DFT code, 8 runs (167 to 169 atoms): 34 to 44 s each on one H100.", "r²SCAN single point, with a search for lower electronic states, in the DFT code, 12 runs (167 atoms): 1,244 to 2,680 s each on 16 vCPUs (AMD EPYC, Intel Xeon).", "r²SCAN single point, with a search for lower electronic states, in the DFT code, 2 runs (108 to 168 atoms): 39 to 84 s each on one H200.", "RPBE single point, with a search for lower electronic states, in the DFT code (168 atoms): 39 s on one H200.", "r²SCAN relaxations of forms, paths and saddles in the DFT code, 11 runs (107 to 109 atoms): 252 to 2,412 s each on 8 vCPUs (AMD EPYC, Intel Xeon).", "PBEsol single point, with a search for lower electronic states, in the DFT code, 6 runs (107 to 109 atoms): 139 to 561 s each on 8 vCPUs (AMD EPYC, AMD EPYC 9755).", "RPBE single point, with a search for lower electronic states, in the DFT code, 6 runs (107 to 109 atoms): 259 to 474 s each on 8 vCPUs (AMD EPYC, AMD EPYC 9755)."]}